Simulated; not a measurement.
{"property": "binding of a point defect to a dislocation", "host": "Rh", "host_structure": "fcc", "dislocation": "1/2⟨110⟩ 60° dislocation", "burgers_vector": "1/2⟨110⟩, 2.67 Å long", "line": "⟨110⟩", "glide_plane": "{111}", "defect": "Si in place of Rh", "series": ["Substitutes for Rh, and its vacancy, at the 1/2⟨110⟩ 60° dislocation in Rh, by defect", "Si in place of Rh at the dislocations of Rh, by dislocation", "Substitutional Si at the 1/2⟨110⟩ 60° dislocation in fcc elements, by host"], "definition": "The defect's energy in the perfect crystal less that at its best place found at the core, each over the same cell without it, so that a positive value means attraction. The defect is defined by the atoms added and removed, and may take any shape.", "cell": "A periodic cell of 630 atoms, 8.0 Å long along the line, has two straight dislocations of opposite sign. Each lies 24 Å from the nearest other, and the cell was strained to cancel its mean normal stresses across the line, which leaves shear stresses of up to 1.8 GPa. Like dislocations repeat every 41 Å on a glide plane, which makes a split or spread core narrower than a lone one. One dislocation takes the defect.", "method": "Plane-wave PAW DFT in our DFT code, at 0 K, with no vibrations or spin–orbit coupling. Every run has a cutoff of 330 eV (the middle of its fade, and below the program's default for many elements), with our DFT code's larger frozen core for Rh, and Gaussian smearing of 0.25 eV. PBEsol relaxed the structures, at its own lattice. The values in r²SCAN and RPBE are single points on those, scaled to each one's own volume. Each supercell's energy follows our DFT code's search for lower electronic states, magnetic ones included. The reference is a perfect supercell of 243 atoms with the same length along the line. Forces are under 0.02 eV/Å, with the atoms over 11 Å across the line from the defect held, on a 1×1×2 k-mesh that is shifted by a quarter step. Half-shifted meshes of 2×3×8 and 3×3×8 in the two cells, run from the same moments with no new search, change PBEsol's binding by +0.02 eV, which is added to each method's value. They also decide between places within 0.08 eV.", "search": "At the core the learned potential PET-MAD made 42 relaxations, from unlike sites and from random leaps. DFT relaxed 5 structures: the lowest of those and some sites picked for their strain or bonding. The perfect crystal was searched likewise, with 1 in DFT.", "known_errors": "This kind of calculation narrowly missed its check against measurements. r²SCAN gave 9 of 13 bindings within a factor of 1.5 (median error 18%), while H in Al, N in Fe, O in Ta and Ag in Al were 36 to 70% too weak. Differences between like cases had 13 of 16 signs right, but a median error of 53%, where 50% was allowed. That covers only the hosts Al, Fe, Ni, Cu, Ag, Ta and W. In a test with embedded-atom potentials, this cell bound a vacancy 15% more strongly in Al and 26% more strongly in Cu than a cell over twice as wide. In 5 DFT repeats, a line at least half as long again changed the binding by 0.015 eV (3%) on average. In 11 random cases, a search twice as wide and from another seed changed none by over 0.03 eV (3%). On nine bindings in Al, Cu, Mo and W, eight of them in smaller cells, r²SCAN in VASP differed by 0.012 eV (2%) on average, and by at most 0.035 eV (9%). On 27 in Al, Nb and Ta it differed by 0.029 eV (4%) on average, and most for Fe, whose moments differed too: by 0.12 eV (14%) in Ta, and by 0.23 eV in Nb, where our DFT code found no binding. In 58 tests of r²SCAN, PBEsol and RPBE on small cells, these settings gave forces within 0.5% of those at 600 eV with the default cores.", "binding_energy_eV": {"PBEsol": 0.6, "r²SCAN": 0.58, "RPBE": 0.56}, "agreement": "All find attraction. They span 0.04 eV, or 7% of their mean size.", "by_place": {"about": "PBEsol's binding at each unlike place that it relaxed, on the relaxations' mesh, plus the finer meshes' change of the best place's binding. So the other rows can be 0.1 eV off.", "columns": ["x from the core's middle (Å)", "y", "the clean site's volume (% over the crystal's)", "nearest atoms", "binding (eV)"], "rows": [[-2.9, -1.0, -2.5, "11 Rh at 2.45–2.76 Å", 0.6], [6.0, -0.9, -0.8, "11 Rh at 2.42–2.79 Å", 0.49], [-4.4, -3.1, -3.2, "12 Rh at 2.55–2.75 Å", 0.18], [-2.5, 1.4, 7.3, "12 Rh at 2.47–3.07 Å", 0.15], [3.1, -11.9, -0.2, "12 Rh at 2.63–2.68 Å", 0.02, "between the dislocations"]]}, "structures_in_PBEsol": {"about": "Of the main states. Atoms are given in Å from the guest, with z along the line, and at the core y normal to {111}. The crystal's nearest neighbours are 2.67 Å apart. A Löwdin charge depends on its basis, and suits only a comparison of the two places.", "clean_core": {"atoms_unlike_the_crystal's_by_common_neighbour_analysis_in_2.67_ang_of_line": {"hcp": 7, "other": 3}}, "at_the_core": {"ang_from_the_core's_middle": 3.0, "side": "the extra half-plane's (compressed)", "clean_site's_Voronoi_volume_percent_over_the_crystal's": -2.5, "nearest_atoms": "11 Rh at 2.45–2.76 Å", "ang_off_its_site": 0.03, "host_atoms_that_moved_over_0.3_bonds": 0, "Lowdin_charge_e": -0.2, "moment_added_to_the_cell_muB": 0.0, "atoms": ["Si 0.00 0.00 0.00", "Rh -2.07 0.10 -1.31", "Rh 2.12 0.07 1.26", "Rh -2.10 0.08 1.31", "Rh 0.14 2.16 -1.24", "Rh 2.11 0.07 -1.34", "Rh 0.72 -2.16 1.20", "Rh -1.50 -2.16 -0.09", "Rh 0.20 2.22 1.41", "Rh 0.00 -0.02 2.70", "Rh 0.73 -2.18 -1.45", "Rh 0.01 -0.05 -2.76", "Rh -2.39 2.34 0.07", "Rh 2.72 2.29 0.09", "Rh 2.95 -2.16 -0.16", "Rh -1.51 -2.15 2.59", "Rh -1.50 -2.16 -2.76"]}, "in_the_perfect_crystal": {"nearest_atoms": "12 Rh at 2.64–2.66 Å", "ang_off_its_site": 0.0, "host_atoms_that_moved_over_0.3_bonds": 0, "Lowdin_charge_e": -0.22, "moment_added_to_the_cell_muB": 0.0, "atoms": ["Si 0.00 0.00 0.00", "Rh 0.00 0.00 -2.64", "Rh 0.00 0.00 2.64", "Rh -1.53 -2.17 0.00", "Rh 1.53 2.17 0.00", "Rh 0.77 -2.17 1.32", "Rh -0.77 2.17 -1.32", "Rh -0.77 2.17 1.32", "Rh -2.30 0.00 1.32", "Rh 0.77 -2.17 -1.33", "Rh 2.30 0.00 -1.32", "Rh -2.30 0.00 -1.33", "Rh 2.30 0.00 1.33", "Rh -1.54 -2.18 -2.68", "Rh 1.54 2.18 2.68", "Rh -1.54 -2.18 2.68", "Rh 1.54 2.18 -2.68", "Rh -3.09 2.18 0.00", "Rh 3.09 -2.18 0.00"]}}, "run_times": ["PBEsol relaxation of the host alone in the dipole's cell, with a search for lower electronic states, in our DFT code (630 atoms): 153 s on one H200.", "a search of a defect's sites and shapes, with the learned potential PET-MAD, 2 runs (243 to 630 atoms): 72 to 211 s each on 16 vCPUs (AMD EPYC, Intel Xeon).", "PBEsol relaxation of the defect in the dipole's cell, with a search for lower electronic states, in our DFT code, 4 runs (630 atoms): 136 to 142 s each on one H200.", "PBEsol relaxation of the defect in the dipole's cell, with a search for lower electronic states, in our DFT code (630 atoms): 152 s on one H100.", "PBEsol single point of the host alone in the dipole's cell, on a finer mesh, in our DFT code (630 atoms): 138 s on one H200.", "PBEsol single point of the defect in the dipole's cell, on a finer mesh, in our DFT code (630 atoms): 132 s on one H200.", "r²SCAN single point of the defect in the dipole's cell, with a search for lower electronic states, in our DFT code (630 atoms): 232 s on one H200.", "r²SCAN single point of the host alone in the dipole's cell, with a search for lower electronic states, in our DFT code (630 atoms): 235 s on one H200.", "RPBE single point of the defect in the dipole's cell, with a search for lower electronic states, in our DFT code (630 atoms): 141 s on one H200.", "RPBE single point of the host alone in the dipole's cell, with a search for lower electronic states, in our DFT code (630 atoms): 135 s on one H200.", "PBEsol relaxation of the host alone in the perfect supercell, with a search for lower electronic states, in our DFT code (243 atoms): 627 s on 16 vCPUs (AMD EPYC).", "PBEsol relaxation of the defect in the perfect supercell, with a search for lower electronic states, in our DFT code (243 atoms): 533 s on 16 vCPUs (AMD EPYC).", "PBEsol single point of the host alone in the perfect supercell, on a finer mesh, in our DFT code (243 atoms): 26 s on one H100.", "PBEsol single point of the defect in the perfect supercell, on a finer mesh, in our DFT code (243 atoms): 26 s on one H200.", "r²SCAN single point of the defect in the perfect supercell, with a search for lower electronic states, in our DFT code (243 atoms): 1,012 s on 16 vCPUs (AMD EPYC).", "r²SCAN single point of the host alone in the perfect supercell, with a search for lower electronic states, in our DFT code (243 atoms): 1,103 s on 16 vCPUs (AMD EPYC).", "RPBE single point of the defect in the perfect supercell, with a search for lower electronic states, in our DFT code (243 atoms): 449 s on 16 vCPUs (AMD EPYC).", "RPBE single point of the host alone in the perfect supercell, with a search for lower electronic states, in our DFT code (243 atoms): 514 s on 16 vCPUs (AMD EPYC)."]}